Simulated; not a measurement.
{"formula": "MgTeO3", "space_group": "Pnma", "property": "effective masses", "method": {"name": "r²SCAN without spin–orbit coupling or phonons, as the bare bands' conductivity masses, averaged over each edge's carriers at 300 K", "program": "The DFT code and BoltzTraP2 26.3.1", "known_error": "We have no test on bands as narrow as its holes', whose masses depend strongly on the functional, and whose real carriers often hop as small polarons, while in our tests the electrons' masses of 12 semiconductors were 8% off HSE06's."}, "notes": ["A carrier's mass is the harmonic mean over directions.", "The distance to the next band is the least at one k-point, among the states within 0.1 eV of the edge.", "Spin–orbit coupling on its heavy atoms can change the masses markedly.", "Coordinates of k are in the reciprocal axes of the conventional cell.", "The remaining notes are on the crystal's structure and ground state.", "The gap in r²SCAN is typically 20 to 30% too narrow, by our tests."], "caution": "Some of these results are doubtful; see the notes after them.", "structure": {"cell": {"a": 5.999, "b": 7.641, "c": 5.292}, "sites": [["Mg", "4a", 0, 0, 0], ["Te", "4c", 0.009, 0.25, 0.4871], ["O", "4c", 0.4477, 0.25, 0.6604], ["O", "8d", 0.1814, 0.5672, 0.6413]], "relaxed_in": "r²SCAN", "starting_structure": "a guess, made by putting other elements into another crystal's structure, and relaxing or resizing it with learned potentials"}, "values": {"electron_mass_mₑ": 1.2, "electron_masses_by_direction_mₑ": {"along b": 0.67, "along c": 1.5, "along a": 2.3}, "electron_density_of_states_mass_mₑ": 3.4, "effective_density_of_conduction_states_at_300_K_per_cm3": 1.6e+20, "conduction_bottom_at": "near k = (0.01, 0.42, 0.31)", "distance_to_the_next_conduction_band_eV": 0.0, "hole_mass_mₑ": 3.4, "hole_masses_by_direction_mₑ": {"along a": 1.9, "along c": 4.3, "along b": 8.4}, "hole_density_of_states_mass_mₑ": 6.4, "effective_density_of_valence_states_at_300_K_per_cm3": 4.1e+20, "valence_top_at": "near k = (0, 0, 0.17)", "distance_to_the_next_valence_band_eV": 0.0}, "ground_state": {"method": "r²SCAN", "program": "dft", "energy_above_hull_meV_per_atom": 62, "magnetic_order": "none"}, "notes_on_the_results": {"notes": ["HSE06 puts the valence top near k = (0, 0.14, 0), so the holes' masses may differ from these.", "The remaining notes are on the crystal's structure and ground state.", "Only estimates put some other structures of this formula higher, so one may still be lower. They rest partly on a stored DFT result in the DFT code's r²SCAN+rVV10, shifted by a fit to the scale of the DFT code's r²SCAN, and partly on a structure that a learned potential relaxed, and DFT didn't."]}, "run_times": {"this_property": ["r²SCAN single point with band energies, 6 runs (20 atoms, 36 k-points): from 9 s (bands at 54 k-points) to 24 s (bands at 320 k-points) on 16 vCPUs (AMD EPYC), summing to 99 s.", "r²SCAN single point with band energies (20 atoms, 36 k-points, bands at 2 k-points): 15 s on 4 vCPUs (AMD EPYC).", "BoltzTraP2, band interpolation and Boltzmann transport (20 atoms, 8 bands, 795 irreducible k-points): 29 s on 4 vCPUs (AMD EPYC).", "Together these used 29 vCPU-minutes."]}}